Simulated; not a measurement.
{"material": "amorphous Si₆₉Sr₁₉Sc₁₂ oxynitride with 18% N", "family": "silicate, aluminate and oxynitride glasses", "design": {"Al": 0, "Mg": 0, "Sr": 19, "La": 0, "Y": 0, "Sc": 12, "Ta": 0, "Ti": 0, "nitrogen": 18}, "nominal_atomic_percent": {"Si": 26.48, "Sr": 7.29, "Sc": 4.61, "O": 50.53, "N": 11.09}, "method": "One small cell of this glass, which a learned potential quenched from the melt. r²SCAN in the DFT code relaxed the atoms without spin, in a cell whose volume the potential had set, and HSE06 was run on the result. A gap lies between a cell's highest filled and lowest empty levels at Γ, so tail and defect states count. The formation energy is from the elements' crystals and O₂ and N₂ molecules, with no correction. The quench is many orders of magnitude faster than any real melt's, and the glass has no hydrogen or pores, so a deposited film may be denser or lighter. This composition may crystallise, unmix or lose nitrogen when it is really melted.", "check_against_measurements": "None of these values has been checked against measurements.", "atoms_in_the_cell": {"N": 10, "O": 41, "Sc": 4, "Si": 22, "Sr": 6}, "shows_crystalline_order": false, "formation_energy_ev_per_atom": -2.683, "r2scan_gap_ev": 3.409, "hse06_gap_ev": 4.323, "relaxation": {"converged": true, "steps": 8, "energy_change_ev": -0.128, "largest_force_left_ev_per_angstrom": 0.033}, "structure_from_the_learned_potential": {"cubic_cell_side_angstrom": 10.513, "positions_angstrom": {"N": [[6.943, 3.905, 4.195], [9.576, 2.932, 4.022], [1.999, 6.068, 7.123], [0.491, 2.302, 1.565], [3.643, 8.356, 8.017], [0.267, 2.374, 6.657], [1.797, 2.226, 4.088], [7.481, 1.168, 4.814], [7.798, 9.376, 3.748], [9.008, 3.624, 0.9]], "O": [[5.0, 5.635, 3.837], [5.867, 8.093, 9.66], [6.503, 5.024, 10.347], [8.848, 5.914, 6.649], [3.996, 7.038, 0.839], [3.95, 0.471, 4.15], [10.18, 2.106, 9.271], [4.496, 6.561, 6.18], [0.143, 6.933, 4.984], [0.95, 6.681, 1.098], [4.271, 8.271, 4.112], [5.303, 1.711, 0.183], [2.255, 9.494, 5.436], [8.48, 4.259, 8.925], [3.249, 1.652, 6.42], [2.515, 6.314, 4.409], [8.108, 3.198, 6.46], [5.503, 3.711, 8.178], [7.95, 6.869, 4.338], [4.7, 0.069, 8.474], [0.781, 4.484, 5.413], [8.863, 6.292, 0.092], [4.846, 9.556, 0.914], [6.463, 9.055, 7.321], [6.568, 7.659, 1.837], [5.217, 3.631, 2.097], [1.154, 4.127, 10.032], [6.227, 0.648, 2.313], [4.039, 3.943, 10.383], [8.735, 1.098, 2.348], [4.207, 5.814, 8.725], [8.975, 0.406, 7.586], [1.174, 0.222, 8.161], [9.246, 7.658, 2.278], [2.296, 4.288, 2.253], [4.31, 3.149, 4.526], [3.159, 1.963, 1.6], [9.086, 8.525, 6.159], [10.232, 8.599, 10.503], [2.195, 9.394, 2.801], [7.156, 10.494, 10.295]], "Sc": [[7.705, 9.949, 5.931], [2.459, 5.452, 0.74], [9.606, 4.144, 7.328], [2.894, 10.261, 7.261]], "Si": [[7.514, 0.456, 3.275], [7.76, 7.886, 2.988], [9.105, 7.037, 5.538], [5.185, 9.023, 8.376], [3.175, 9.528, 4.075], [1.914, 2.726, 2.401], [9.457, 2.572, 2.309], [5.943, 0.289, 0.764], [4.422, 2.78, 1.017], [1.399, 5.999, 5.563], [10.408, 1.192, 7.848], [8.178, 4.8, 10.415], [4.071, 6.721, 4.583], [0.479, 2.886, 5.036], [5.198, 4.686, 9.401], [5.33, 7.957, 0.74], [9.979, 7.27, 0.846], [7.969, 2.794, 4.854], [3.472, 6.758, 7.527], [0.025, 3.079, 0.067], [5.416, 4.023, 3.656], [3.357, 1.852, 4.821]], "Sr": [[8.405, 8.828, 9.017], [2.608, 3.524, 7.922], [0.093, 9.352, 3.959], [6.931, 1.773, 8.532], [6.529, 5.14, 6.325], [2.197, 9.039, 0.428]]}}, "structure_relaxed_by_dft": {"cubic_cell_side_angstrom": 10.513, "positions_angstrom": {"N": [[6.942, 3.896, 4.22], [9.571, 2.927, 4.038], [2.014, 6.027, 7.126], [0.483, 2.317, 1.57], [3.642, 8.353, 8.021], [0.277, 2.368, 6.668], [1.804, 2.232, 4.089], [7.489, 1.164, 4.839], [7.823, 9.393, 3.711], [9.018, 3.637, 0.892]], "O": [[4.999, 5.618, 3.845], [5.874, 8.113, 9.663], [6.524, 5.029, 10.312], [8.838, 5.917, 6.624], [4.008, 7.049, 0.845], [3.957, 0.456, 4.145], [10.223, 2.103, 9.275], [4.492, 6.564, 6.18], [0.154, 6.919, 4.992], [0.961, 6.683, 1.059], [4.269, 8.25, 4.104], [5.282, 1.7, 0.198], [2.268, 9.479, 5.42], [8.566, 4.314, 8.918], [3.232, 1.636, 6.406], [2.521, 6.289, 4.429], [8.102, 3.202, 6.474], [5.495, 3.697, 8.184], [7.965, 6.879, 4.309], [4.654, 0.084, 8.48], [0.747, 4.473, 5.455], [8.865, 6.312, 0.095], [4.845, 9.555, 0.92], [6.446, 9.13, 7.343], [6.586, 7.662, 1.822], [5.253, 3.611, 2.104], [1.172, 4.129, 10.062], [6.194, 0.657, 2.345], [4.045, 3.954, 10.41], [8.664, 1.169, 2.327], [4.207, 5.805, 8.731], [8.964, 0.408, 7.595], [1.161, 0.208, 8.158], [9.268, 7.667, 2.27], [2.296, 4.291, 2.262], [4.316, 3.128, 4.518], [3.15, 1.979, 1.616], [9.097, 8.523, 6.125], [10.243, 8.621, 0.002], [2.199, 9.402, 2.793], [7.142, 10.511, 10.31]], "Sc": [[7.697, 9.913, 5.912], [2.444, 5.455, 0.756], [9.608, 4.141, 7.289], [2.855, 10.251, 7.234]], "Si": [[7.503, 0.476, 3.285], [7.782, 7.896, 2.973], [9.111, 7.029, 5.51], [5.163, 9.043, 8.396], [3.186, 9.515, 4.057], [1.903, 2.728, 2.412], [9.452, 2.598, 2.315], [5.942, 0.292, 0.792], [4.426, 2.782, 1.035], [1.4, 5.973, 5.563], [10.397, 1.184, 7.856], [8.202, 4.811, 10.398], [4.069, 6.707, 4.583], [0.482, 2.874, 5.038], [5.198, 4.676, 9.405], [5.336, 7.967, 0.741], [9.988, 7.283, 0.839], [7.977, 2.789, 4.873], [3.475, 6.759, 7.528], [0.02, 3.087, 0.061], [5.42, 4.012, 3.663], [3.366, 1.836, 4.809]], "Sr": [[8.419, 8.854, 9.036], [2.6, 3.504, 7.911], [0.13, 9.347, 3.983], [6.786, 1.653, 8.448], [6.538, 5.15, 6.333], [2.2, 9.043, 0.413]]}}, "run_times": ["a learned potential's quench at 7 K/ps in LAMMPS, 4 melts to a run, 4 runs (399 to 401 atoms): 2,908 to 3,974 s each on 4 vCPUs (AMD EPYC).", "a learned potential's quench of 6 small cells in LAMMPS (81 atoms): 212 s on 4 vCPUs (AMD EPYC).", "r²SCAN relaxation, 6 runs (78 to 83 atoms): 62 to 84 s each on 16 vCPUs (Intel Xeon).", "r²SCAN single point, 6 runs (78 to 83 atoms): 12 to 14 s each on 16 vCPUs (Intel Xeon).", "HSE06 single point, 6 runs (78 to 83 atoms): 17 to 30 s each on 16 vCPUs (Intel Xeon)."]}